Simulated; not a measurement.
{"property": "segregation of a dopant, solute or vacancy to a planar fault", "host": "Ge", "host_structure": "diamond-cubic", "fault": "coherent twin boundary on (1 1 1)", "guest": "interstitial H, at a charge of +1", "series": ["Interstitials at the coherent twin boundary on (1 1 1) in diamond-cubic Ge"], "definition": "A segregation energy is that of the cell with the guest at a site, less that with it at the reference, 6.6 Å from the fault's middle. A negative one means that the fault binds the guest. The cell has a uniform background of opposite charge, and no free carriers. The record is for this charge alone, which needn't be the stable one.", "method": "r²SCAN in VASP 6.6.1, with plane waves and PAW, in a fixed periodic cell of 240 sites, in which the faults lie 16 Å apart and the guest 13.9 Å from its images. The learned potential PET-MAD, which knows no charge, relaxed 17 starts, in the empty spheres and bonds near the fault and far from it. r²SCAN relaxed every atom from 12 starts, among them the potential's lowest forms, shaken and without symmetry. It took the PAW files Ge and H, and our own optimiser moved the atoms. Any Bader charges are critic2's, on VASP's grid, and any moments are within the PAW spheres. The plane waves had a cutoff of 350 eV, with Gaussian smearing of 0.01 eV, and energies are taken to zero width. The k-mesh was 2×2×1, shifted off Γ. Each final structure was run with and without spin, unless it had closed shells and a gap of over 0.4 eV, and the lower state kept. HSE06 and PBEsol repeated the main sites as single points on r²SCAN's structures, at 350 and 350 eV. The structures were scaled by 1.004 for PBEsol, which brings the pure host to that functional's own volume. HSE06 began from r²SCAN's spin, at the one k-point (¼, ¼, ¼) and with a coarser grid for the orbitals, and its energies add r²SCAN's change from those to its own mesh and grid. There is no spin–orbit coupling, and no vibration or temperature. Neighbours are listed out to 3.00 Å, or to 1.22 times the nearest one's distance if that is more. The clean fault's and the perfect crystal's values are from smaller cells, with their own meshes and cutoffs. VASP's warning BRMIX is harmless where it comes from starting a charged cell with neutral atoms' densities.", "known_errors": "No segregation energy has been checked against a measurement. Wider or longer cells moved ten guests' energies by 0.003 eV (3%) on average, and at most by 0.019. A search with about three times the starts, and harder shakes, changed one of 32 cases drawn at random by over 0.01 eV: an interstitial H, by 0.08. None of those guests had a lone pair. Any checks and tests that are quoted were made in another program, our DFT code, on like cells. On 33 cases in semiconductors, the two programs' segregation energies differed on average by 0.005 eV (2%) in r²SCAN and 0.004 (2%) in HSE06, and at most by 0.04 of 1.5 eV.", "segregation_energy_on_the_lowest_site_found_in_the_fault's_own_layers_eV": {"r2SCAN": -0.097, "HSE06": -0.084, "PBEsol": -0.102}, "agreement": "The methods agree on the sign. They span 0.018, or 19% of their mean size.", "sites": [{"height_ang": 0.0, "segregation_energy_eV": {"r2SCAN": -0.097, "HSE06": -0.084, "PBEsol": -0.102}, "r2SCAN": {"neighbours_ang": "2 Ge at 1.668", "bader_charge_e": -0.4, "gap_on_a_mesh_that_misses_the_band_edges_eV": 0.66}}, {"height_ang": -0.3, "segregation_energy_eV": {"r2SCAN": 0.508}, "r2SCAN": {"neighbours_ang": "1 Ge at 1.654, 2 Ge at 2.687, 1 Ge at 2.693, 1 Ge at 2.865, 1 Ge at 2.870, 2 Ge at 2.889", "bader_charge_e": -0.4, "gap_on_a_mesh_that_misses_the_band_edges_eV": 0.0}}, {"height_ang": -1.67, "segregation_energy_eV": {"r2SCAN": -0.025}, "r2SCAN": {"neighbours_ang": "1 Ge at 1.656, 1 Ge at 1.667", "bader_charge_e": -0.4, "gap_on_a_mesh_that_misses_the_band_edges_eV": 0.52}}, {"height_ang": -3.29, "segregation_energy_eV": {"r2SCAN": 0.013}, "r2SCAN": {"neighbours_ang": "1 Ge at 1.657, 1 Ge at 1.662", "bader_charge_e": -0.4, "gap_on_a_mesh_that_misses_the_band_edges_eV": 0.64}}, {"height_ang": -4.95, "segregation_energy_eV": {"r2SCAN": 0.001}, "r2SCAN": {"neighbours_ang": "2 Ge at 1.661", "bader_charge_e": -0.4, "gap_on_a_mesh_that_misses_the_band_edges_eV": 0.61}}, {"height_ang": -6.56, "role": "the reference", "stands_at_eV": 0.0, "r2SCAN": {"neighbours_ang": "2 Ge at 1.662", "bader_charge_e": -0.4, "gap_on_a_mesh_that_misses_the_band_edges_eV": 0.64}}, {"height_ang": 7.09, "segregation_energy_eV": {"r2SCAN": 0.804}, "r2SCAN": {"neighbours_ang": "1 Ge at 1.639, 1 Ge at 2.621, 1 Ge at 2.626, 1 Ge at 2.639, 1 Ge at 2.749, 2 Ge at 2.763", "bader_charge_e": -0.3, "moment_muB": 0.06, "gap_on_a_mesh_that_misses_the_band_edges_eV": 0.0}}, {"height_ang": 7.77, "segregation_energy_eV": {"r2SCAN": 0.597}, "r2SCAN": {"neighbours_ang": "1 Ge at 1.637, 2 Ge at 2.093", "bader_charge_e": -0.2, "gap_on_a_mesh_that_misses_the_band_edges_eV": 0.66}}, {"height_ang": 8.17, "segregation_energy_eV": {"r2SCAN": 0.006}, "r2SCAN": {"neighbours_ang": "2 Ge at 1.660", "bader_charge_e": -0.4, "gap_on_a_mesh_that_misses_the_band_edges_eV": 0.61}}], "clean_fault_r2SCAN": {"energy_mJ_per_m2": 33.8, "expansion_along_the_normal_ang": 0.009, "volume_for_each_site_ang3": 22.92}, "perfect_crystal_r2SCAN": {"space_group": "Fd-3m (227)", "unstrained_cell_to_which_the_indices_refer": {"a_ang": 5.68, "b_ang": 5.68, "c_ang": 5.68, "alpha": 90.0, "beta": 90.0, "gamma": 90.0}, "bulk_modulus_at_fixed_shape_and_sites_GPa": 73, "unstrained_gap_on_its_own_denser_mesh_eV": 0.37}, "structures_r2SCAN": {"about": "The atoms are those nearest the guest, in Å from it, with z along the fault's normal.", "cell_ang": [[12.049, -6.957, 0.0], [0.0, 13.913, 0.0], [0.0, 0.0, 32.812]], "at_a_height_of_0.0_ang": ["H 0.000 0.000 0.000", "Ge 0.017 -0.040 -1.667", "Ge 0.018 -0.042 1.668", "Ge -2.060 1.157 2.127", "Ge -2.061 1.158 -2.127", "Ge 2.094 1.157 -2.124", "Ge 2.095 1.157 2.125", "Ge 0.017 -2.440 -2.120", "Ge 0.017 -2.441 2.120", "Ge -1.986 3.452 -1.240", "Ge -1.986 3.451 1.241", "Ge 2.022 3.452 -1.240", "Ge 2.022 3.452 1.241", "Ge -4.009 -0.052 -1.240", "Ge -4.009 -0.053 1.241", "Ge 4.046 -0.053 -1.239", "Ge 4.047 -0.053 1.241", "Ge -2.007 -3.525 -1.240", "Ge -2.007 -3.525 1.240", "Ge 2.043 -3.525 -1.240", "Ge 2.043 -3.526 1.240"], "at_the_reference": ["H 0.000 0.000 0.000", "Ge -0.011 -0.005 -1.662", "Ge -0.011 -0.006 1.661", "Ge 2.065 1.193 -2.117", "Ge 2.067 -1.205 2.113", "Ge -0.011 2.394 2.113", "Ge -0.011 -2.404 -2.115", "Ge -2.088 1.193 -2.115", "Ge -2.088 -1.205 2.112", "Ge 2.013 3.474 1.230", "Ge 4.015 0.008 1.230", "Ge 4.015 -0.019 -1.232", "Ge 1.991 3.488 -1.232", "Ge 2.015 -3.486 -1.232", "Ge 1.990 -3.500 1.230", "Ge -2.012 3.488 -1.232", "Ge -2.037 3.475 1.230", "Ge -2.036 -3.486 -1.232", "Ge -2.013 -3.500 1.230", "Ge -4.038 -0.019 -1.232", "Ge -4.038 0.007 1.230"]}, "run_times": ["r²SCAN relaxation of the perfect crystal, in VASP (2 atoms): 169 s on 16 vCPUs (AMD EPYC).", "r²SCAN relaxation of a fault, with single points of it and of the perfect crystal, in VASP (20 atoms): 282 s on 32 vCPUs (AMD EPYC).", "a search of a guest's sites and forms on the learned potential PET-MAD (240 atoms): 163 s on 16 vCPUs (AMD EPYC).", "r²SCAN runs of the wide cell without a guest, in VASP, 2 runs (240 atoms): 804 to 3,998 s each on 32 vCPUs (AMD EPYC).", "r²SCAN relaxation and single point of a guest at one site, in VASP, 12 runs (241 atoms): 2,615 to 12,592 s each on 32 vCPUs (AMD EPYC, Intel Xeon).", "HSE06 single points on r²SCAN's structures, in VASP, 2 runs (241 atoms): 4,232 to 5,406 s each on 32 vCPUs (AMD EPYC).", "PBEsol search for the perfect crystal's volume, in VASP (2 atoms): 15 s on 16 vCPUs (AMD EPYC).", "PBEsol single points on r²SCAN's structures, in VASP, 2 runs (241 atoms): 480 to 500 s each on 32 vCPUs (AMD EPYC)."]}